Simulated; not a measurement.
{"material": "I4/mmm SrO₂(001) on P6₃/m PrBr₃(10-11)", "family": "junctions of semiconductors and insulators", "design": {"substrate": "PrBr3", "film": "SrO2", "fit": 1}, "method": "One abrupt interface between two stoichiometric slabs in vacuum, at 0 K, with the film strained to the substrate. Indices are on the axes of each space group's standard setting. Each crystal was relaxed beforehand in r²SCAN+rVV10 in VASP. The learned potential PET-MAD ranked its faces and endings, and with D3 chose the arrangement, and but for magnetic metals and some other magnets set the film's thinning and inner displacements and each slab's far face, which DFT holds as they are. r²SCAN+rVV10 in our DFT code (PAW, 480 eV, dipole correction) relaxed up to 6 Å on each side of the interface, and the same atoms of each slab alone, for up to three pairs of endings. The values are those of the pair with the highest work of separation less the cost of its two cuts, which is the potential's less what the bare slabs gain in DFT. Band edges are those of the unstrained bulk crystals in HSE06, plus any spin–orbit shift from r²SCAN in VASP, lined up by the atoms' potentials in each slab's middle, and followed to the interface along any field there.", "check_against_measurements": {"summary": "The valence offsets were compared with published measurements on 103 pairs, whatever face was measured, and the conduction offsets on 40, many of them derived from measured gaps. They were 0.91 and 0.93 eV off (root mean square). Half of the valence offsets were within 0.38 eV, but 19 missed by over 1 eV, and the worst by 3.9 eV. Sorted afterwards, those with a face that is said to be made neutral by a partly filled plane, or with a warning of a field, did no better than predicting no change, and those with a gap of over 6 eV were about 1.2 eV off. The work and the dipole are unchecked. About a fifth of the library was added after this comparison: most of its magnets, ordered alloys and semimetals, every crystal of over 24 atoms, and those with Pr, Nd or a noble gas.", "properties": {"valence offset": {"bar": "missed, with a mean error in a change of 0.92 eV, against a bar of 0.35 and 1.76 for predicting no change", "least_change_taken_as_resolved": "0.95 eV"}, "conduction offset": {"bar": "missed, with a mean error in a change of 0.70 eV, against a bar of 0.35 and 1.42 for predicting no change", "least_change_taken_as_resolved": "0.95 eV"}}}, "known_limit": "Our DFT code often warns that a k-mesh, which is shifted off Γ, lacks the crystal's symmetry. For 107 bulk crystals with that warning, the HSE06 gaps were within 0.1 eV of VASP's. Its effect on the slabs is untested.", "warnings": ["The 4f electrons of Pr are held in the core, as for a trivalent atom, by pslibrary's PAW files with an added f projector that was set by agreement with VASP.", "In real PrBr₃, 4f levels can lie inside this gap, which may then be narrower by over 1 eV, with a higher valence edge, and neither code has them.", "Nothing tests how far the two crystals would react in time, or whether this interface could be grown. Other faces, endings or oxygen contents can give very different values."], "substrate": {"formula": "PrBr3", "space_group": "P6_3/m", "lattice_lengths_A": [7.934, 7.934, 4.442], "face": "(10-11)", "cells_in_the_ending": 1, "outer_planes_before_relaxing": "Br, Br at 0.4 Å, PrBr at 1.3 Å, PrBr at 2.1 Å", "on_the_relaxed_bare_face": "each element's outermost atom lies at a depth of 0.0 Å for Br and 1.5 Å for Pr", "hse06_gap_eV": 4.31, "r2scan_rvv10_gap_without_spin_orbit_coupling_eV": 3.87, "spin_orbit_coupling_included": true, "bare_ionisation_energy_eV": 7.72, "bare_electron_affinity_eV": 3.41}, "film": {"formula": "SrO2", "space_group": "I4/mmm", "lattice_lengths_A": [3.532, 3.532, 6.64], "face": "(001)", "cells_in_the_ending": 1, "outer_planes_before_relaxing": "O, Sr at 0.7 Å, O at 1.5 Å", "on_the_relaxed_bare_face": "each element's outermost atom lies at a depth of 0.0 Å for O and 0.8 Å for Sr", "note": "The lattice lengths are the unstrained crystal's, and the bare levels the strained film's.", "hse06_gap_eV": 4.7, "r2scan_rvv10_gap_without_spin_orbit_coupling_eV": 3.46, "spin_orbit_coupling_included": true, "bare_ionisation_energy_eV": 6.01, "bare_electron_affinity_eV": 1.3}, "fit": "10 cells of SrO₂(001) on 2 of PrBr₃(10-11), with [120] along [1-210], in 129.8 Å² and 260 atoms; the film is strained by +3.6% and +0.5% in the plane and −0.8% along its normal", "values": {"valence_offset_eV": 1.82, "conduction_offset_eV": 2.22, "work_of_separation_J_per_m2": 0.23, "shortest_distance_across_A": 3.12, "interface_dipole_eV": 0.12, "alignment": "staggered (type II), with the lower conduction edge in PrBr₃ and the higher valence edge in SrO₂"}, "standard_errors": {}, "definitions": {"valence_offset_eV": "The film's valence edge less the substrate's.", "conduction_offset_eV": "The film's conduction edge less the substrate's.", "work_of_separation_J_per_m2": "The energy to part the interface into two relaxed slabs, with the film still strained.", "shortest_distance_across_A": "The shortest distance between an atom of the substrate and one of the film.", "interface_dipole_eV": "How far joining raises the film's levels against the substrate's, from where a common vacuum level puts them."}, "search": ["the learned potential PET-MAD, with D3's dispersion, relaxed 32 placings, and has a work of separation of 0.32 J/m² for this one", "PrBr₃ ends, before relaxing and in one cell of its face, in Br, Br at 0.4 Å, PrBr at 1.3 Å, PrBr at 2.1 Å", "SrO₂ ends, before relaxing and in one cell of its face, in O, Sr at 0.7 Å, O at 1.5 Å", "the potential has no spin, and was given La in place of Pr"], "other_endings": [], "bonding": "shortest distance across 3.12 Å (O–Br, the film's atom first); contacts within 1.17 times their covalent radii and 0.7 Å of both atoms' shortest: Sr–Br 3.1 per nm² at 3.26–3.47 Å", "structure": {"cell_A": [[7.934, 0.0, 0.0], [0.0, 16.364, 0.0], [0.0, 0.0, 51.84]], "symbols": "Br Br Br Pr Pr Br Br Br Br Br Br Pr Pr Br Br Br Br Br Br Pr Pr Br Br Br Br Br Br Pr Pr Br Br Br Br Br Br Pr Pr Br Br Br Br Br Br Pr Pr Br Br Br Br Br Br Pr Pr Br Br Br Br Br Br Pr Pr Br Br Br Br Br Br Pr Pr Br Br Br Br Br Br Pr Pr Br Br Br O Sr O O Sr O O Sr O O Sr O O Sr O O Sr O O Sr O O Sr O O Sr O O Sr O O Sr O O Sr O O Sr O O Sr O O Sr O O Sr O O Sr O O Sr O O Sr O O Sr O O Sr O O Sr O O Sr O O Sr O O Sr O O Sr O O Sr O O Sr O O Sr O O Sr O O Sr O O Sr O O Sr O O Sr O O Sr O O Sr O O Sr O O Sr O O Sr O O Sr O O Sr O O Sr O O Sr O O Sr O O Sr O O Sr O O Sr O O Sr O O Sr O O Sr O O Sr O O Sr O O Sr O O Sr O O Sr O O Sr O O Sr O O Sr O O Sr O O Sr O", "substrate_atoms": 80, "positions_from_the_learned_potential_A": [[2.14, 4.34, 6.53], [0.48, 0.66, 6.64], [6.79, 5.59, 7.24], [3.99, 6.11, 8.06], [0.02, 3.01, 8.51], [4.83, 3.14, 8.75], [6.64, 0.24, 9.57], [1.83, 5.0, 10.02], [2.06, 1.43, 10.25], [5.28, 6.16, 10.79], [7.1, 3.23, 11.52], [3.97, 3.5, 11.71], [7.93, 0.37, 12.36], [4.81, 0.67, 12.55], [2.71, 5.92, 13.31], [1.86, 2.5, 13.74], [6.07, 7.15, 14.1], [5.23, 3.72, 14.53], [7.09, 0.8, 15.28], [3.97, 1.09, 15.47], [3.97, 6.14, 16.09], [0.84, 6.44, 16.28], [2.71, 3.51, 17.04], [1.86, 0.09, 17.47], [6.07, 4.73, 17.83], [5.23, 1.31, 18.26], [3.13, 6.57, 19.01], [0.0, 6.86, 19.2], [3.97, 3.73, 19.82], [0.84, 4.01, 20.05], [2.65, 1.07, 20.8], [5.86, 5.77, 21.31], [6.09, 2.21, 21.56], [1.29, 7.0, 22.05], [3.07, 4.06, 22.83], [7.92, 4.2, 22.99], [3.92, 1.14, 23.51], [1.12, 1.62, 24.41], [7.28, 6.55, 24.82], [5.77, 2.95, 24.94], [6.1, 12.53, 6.53], [4.44, 8.85, 6.64], [2.83, 13.77, 7.24], [0.02, 14.29, 8.06], [3.99, 11.19, 8.51], [0.86, 11.32, 8.75], [2.68, 8.42, 9.57], [5.8, 13.19, 10.02], [6.03, 9.62, 10.25], [1.31, 14.34, 10.79], [3.13, 11.41, 11.52], [0.0, 11.68, 11.71], [3.97, 8.55, 12.36], [0.84, 8.85, 12.55], [6.67, 14.1, 13.31], [5.83, 10.68, 13.74], [2.1, 15.33, 14.1], [1.26, 11.9, 14.53], [3.13, 8.98, 15.28], [0.0, 9.27, 15.47], [7.93, 14.32, 16.09], [4.81, 14.62, 16.28], [6.67, 11.69, 17.04], [5.83, 8.27, 17.47], [2.1, 12.92, 17.83], [1.26, 9.49, 18.26], [7.09, 14.75, 19.01], [3.97, 15.04, 19.2], [0.02, 11.91, 19.81], [4.82, 12.17, 20.04], [6.63, 9.25, 20.85], [1.92, 13.96, 21.33], [2.17, 10.38, 21.57], [5.27, 15.18, 22.0], [7.09, 12.26, 22.79], [4.02, 12.44, 22.98], [0.02, 9.36, 23.5], [5.23, 9.95, 24.57], [3.5, 14.83, 24.88], [1.9, 11.33, 24.89], [5.56, 2.28, 45.31], [3.17, 1.46, 44.51], [5.56, 2.29, 43.8], [3.17, 1.47, 41.99], [0.79, 0.65, 41.24], [3.18, 1.47, 40.5], [0.8, 0.65, 38.71], [3.18, 1.47, 37.96], [0.8, 0.65, 37.21], [3.18, 1.47, 35.41], [0.8, 0.65, 34.66], [3.18, 1.47, 33.91], [0.8, 0.65, 32.12], [3.15, 1.55, 31.35], [0.74, 0.82, 30.63], [3.16, 1.47, 28.77], [0.77, 0.74, 27.97], [3.16, 1.64, 27.27], [7.14, 5.55, 45.31], [4.76, 4.74, 44.51], [7.14, 5.56, 43.8], [4.76, 4.74, 41.99], [2.38, 3.92, 41.24], [4.77, 4.74, 40.5], [2.39, 3.92, 38.71], [4.77, 4.74, 37.96], [2.39, 3.92, 37.21], [4.77, 4.74, 35.41], [2.39, 3.92, 34.66], [4.77, 4.74, 33.91], [2.39, 3.92, 32.12], [4.75, 4.83, 31.36], [2.34, 4.07, 30.64], [4.73, 4.78, 28.86], [2.37, 4.02, 28.11], [4.72, 4.92, 27.37], [2.38, 3.91, 45.31], [0.0, 3.1, 44.51], [2.38, 3.92, 43.8], [7.93, 3.11, 41.99], [5.55, 2.29, 41.24], [0.01, 3.1, 40.5], [5.56, 2.28, 38.71], [0.01, 3.1, 37.96], [5.56, 2.28, 37.21], [0.01, 3.1, 35.41], [5.56, 2.28, 34.66], [0.01, 3.1, 33.91], [5.56, 2.28, 32.12], [7.91, 3.18, 31.35], [5.5, 2.45, 30.64], [0.0, 3.29, 28.85], [5.54, 2.38, 28.08], [7.93, 3.17, 27.36], [5.56, 10.46, 45.31], [3.17, 9.64, 44.51], [5.56, 10.47, 43.8], [3.17, 9.65, 41.99], [0.79, 8.83, 41.24], [3.18, 9.65, 40.5], [0.8, 8.83, 38.71], [3.18, 9.65, 37.96], [0.8, 8.83, 37.21], [3.18, 9.65, 35.41], [0.8, 8.83, 34.66], [3.18, 9.65, 33.91], [0.8, 8.83, 32.12], [3.15, 9.74, 31.37], [0.73, 9.03, 30.66], [3.16, 9.77, 28.88], [0.76, 8.91, 28.2], [3.1, 9.66, 27.39], [0.79, 8.82, 45.31], [6.35, 8.01, 44.51], [0.8, 8.83, 43.8], [6.34, 8.02, 41.99], [3.96, 7.2, 41.24], [6.36, 8.01, 40.5], [3.98, 7.19, 38.71], [6.36, 8.01, 37.96], [3.98, 7.19, 37.21], [6.36, 8.01, 35.41], [3.98, 7.19, 34.66], [6.36, 8.01, 33.91], [3.98, 7.19, 32.12], [6.32, 8.1, 31.37], [3.89, 7.37, 30.65], [6.32, 8.05, 28.87], [3.95, 7.29, 28.1], [6.34, 8.18, 27.38], [3.97, 7.19, 45.31], [1.59, 6.37, 44.51], [3.97, 7.2, 43.8], [1.58, 6.38, 41.99], [7.14, 5.56, 41.24], [1.59, 6.37, 40.5], [7.15, 5.56, 38.71], [1.6, 6.38, 37.96], [7.15, 5.56, 37.21], [1.6, 6.37, 35.41], [7.15, 5.56, 34.66], [1.59, 6.37, 33.91], [7.15, 5.56, 32.12], [1.56, 6.44, 31.37], [7.09, 5.76, 30.64], [1.61, 6.5, 28.85], [7.12, 5.66, 28.04], [1.56, 6.45, 27.36], [7.14, 13.73, 45.31], [4.76, 12.92, 44.51], [7.14, 13.74, 43.8], [4.76, 12.93, 41.99], [2.38, 12.11, 41.24], [4.77, 12.92, 40.5], [2.39, 12.1, 38.71], [4.77, 12.92, 37.96], [2.39, 12.1, 37.21], [4.77, 12.92, 35.41], [2.39, 12.1, 34.66], [4.77, 12.92, 33.91], [2.39, 12.1, 32.12], [4.72, 13.0, 31.36], [2.31, 12.29, 30.64], [4.73, 13.06, 28.83], [2.33, 12.17, 28.05], [4.73, 12.93, 27.33], [2.38, 12.1, 45.31], [0.0, 11.28, 44.51], [2.38, 12.1, 43.8], [7.93, 11.29, 41.99], [5.55, 10.47, 41.24], [0.01, 11.28, 40.5], [5.56, 10.47, 38.71], [0.01, 11.28, 37.96], [5.56, 10.47, 37.21], [0.01, 11.28, 35.41], [5.56, 10.47, 34.66], [0.01, 11.28, 33.91], [5.56, 10.47, 32.12], [7.9, 11.38, 31.36], [5.49, 10.65, 30.64], [7.85, 11.33, 28.85], [5.5, 10.54, 28.04], [7.9, 11.38, 27.35], [0.79, 0.64, 45.31], [6.35, 16.19, 44.51], [0.8, 0.65, 43.8], [6.34, 16.2, 41.99], [3.96, 15.38, 41.24], [6.36, 16.19, 40.5], [3.98, 15.37, 38.71], [6.36, 16.19, 37.96], [3.98, 15.37, 37.21], [6.36, 16.19, 35.41], [3.98, 15.38, 34.66], [6.36, 16.19, 33.91], [3.98, 15.37, 32.12], [6.32, 16.28, 31.35], [3.92, 15.56, 30.64], [6.37, 16.33, 28.79], [3.92, 15.43, 28.06], [6.28, 16.22, 27.3], [3.97, 15.37, 45.31], [1.59, 14.55, 44.51], [3.97, 15.38, 43.8], [1.58, 14.56, 41.99], [7.14, 13.74, 41.24], [1.59, 14.56, 40.5], [7.15, 13.74, 38.71], [1.6, 14.56, 37.96], [7.15, 13.74, 37.21], [1.6, 14.56, 35.41], [7.15, 13.74, 34.66], [1.59, 14.56, 33.91], [7.15, 13.74, 32.12], [1.56, 14.65, 31.35], [7.06, 13.91, 30.65], [1.52, 14.58, 28.86], [7.1, 13.82, 28.11], [1.53, 14.67, 27.36]], "relaxed_positions_A": [[2.14, 4.34, 6.53], [0.48, 0.66, 6.64], [6.79, 5.59, 7.24], [3.99, 6.11, 8.06], [0.02, 3.01, 8.51], [4.83, 3.14, 8.75], [6.64, 0.24, 9.57], [1.83, 5.0, 10.02], [2.06, 1.43, 10.25], [5.28, 6.16, 10.79], [7.1, 3.23, 11.52], [3.97, 3.5, 11.71], [7.93, 0.37, 12.36], [4.81, 0.67, 12.55], [2.71, 5.92, 13.31], [1.86, 2.5, 13.74], [6.07, 7.15, 14.1], [5.23, 3.72, 14.53], [7.09, 0.8, 15.28], [3.97, 1.09, 15.47], [3.97, 6.14, 16.09], [0.84, 6.44, 16.28], [2.71, 3.51, 17.04], [1.86, 0.09, 17.47], [6.07, 4.73, 17.83], [5.23, 1.31, 18.26], [3.13, 6.57, 19.01], [0.0, 6.86, 19.2], [3.97, 3.75, 19.84], [0.84, 4.03, 20.01], [2.66, 1.11, 20.76], [5.86, 5.83, 21.26], [6.09, 2.28, 21.49], [1.3, 7.09, 21.95], [3.08, 4.16, 22.77], [7.92, 4.27, 22.95], [3.92, 1.21, 23.49], [1.12, 1.7, 24.25], [7.33, 6.61, 24.72], [5.78, 2.98, 24.86], [6.1, 12.53, 6.53], [4.44, 8.85, 6.64], [2.83, 13.77, 7.24], [0.02, 14.29, 8.06], [3.99, 11.19, 8.51], [0.86, 11.32, 8.75], [2.68, 8.42, 9.57], [5.8, 13.19, 10.02], [6.03, 9.62, 10.25], [1.31, 14.34, 10.79], [3.13, 11.41, 11.52], [0.0, 11.68, 11.71], [3.97, 8.55, 12.36], [0.84, 8.85, 12.55], [6.67, 14.1, 13.31], [5.83, 10.68, 13.74], [2.1, 15.33, 14.1], [1.26, 11.9, 14.53], [3.13, 8.98, 15.28], [0.0, 9.27, 15.47], [7.93, 14.32, 16.09], [4.81, 14.62, 16.28], [6.67, 11.69, 17.04], [5.83, 8.27, 17.47], [2.1, 12.92, 17.83], [1.26, 9.49, 18.26], [7.09, 14.75, 19.01], [3.97, 15.04, 19.2], [0.01, 11.94, 19.83], [4.82, 12.21, 20.01], [6.63, 9.3, 20.78], [1.91, 14.02, 21.27], [2.16, 10.46, 21.48], [5.27, 15.27, 21.94], [7.08, 12.36, 22.74], [3.99, 12.5, 22.95], [0.0, 9.43, 23.44], [5.19, 9.96, 24.35], [3.42, 14.88, 24.76], [1.88, 11.3, 24.81], [5.56, 2.26, 45.22], [3.18, 1.44, 44.42], [5.56, 2.27, 43.71], [3.17, 1.45, 41.91], [0.79, 0.63, 41.16], [3.18, 1.44, 40.42], [0.81, 0.63, 38.62], [3.19, 1.45, 37.87], [0.8, 0.63, 37.12], [3.19, 1.44, 35.33], [0.81, 0.63, 34.58], [3.18, 1.44, 33.83], [0.81, 0.63, 32.03], [3.15, 1.55, 31.28], [0.74, 0.85, 30.56], [3.19, 1.46, 28.66], [0.77, 0.72, 28.0], [3.12, 1.65, 27.17], [7.15, 5.53, 45.22], [4.76, 4.71, 44.42], [7.15, 5.54, 43.71], [4.76, 4.72, 41.91], [2.38, 3.9, 41.16], [4.77, 4.72, 40.42], [2.39, 3.9, 38.62], [4.77, 4.72, 37.87], [2.39, 3.9, 37.12], [4.77, 4.72, 35.33], [2.39, 3.9, 34.58], [4.77, 4.72, 33.83], [2.39, 3.9, 32.03], [4.75, 4.82, 31.29], [2.33, 4.06, 30.56], [4.73, 4.82, 28.8], [2.37, 4.01, 28.07], [4.73, 4.88, 27.3], [2.38, 3.89, 45.22], [0.0, 3.08, 44.42], [2.39, 3.9, 43.71], [7.93, 3.09, 41.91], [5.56, 2.27, 41.16], [0.01, 3.08, 40.42], [5.57, 2.26, 38.62], [0.01, 3.08, 37.87], [5.57, 2.26, 37.12], [0.01, 3.08, 35.33], [5.57, 2.26, 34.58], [0.01, 3.08, 33.83], [5.57, 2.26, 32.03], [7.91, 3.17, 31.29], [5.48, 2.46, 30.56], [-0.0, 3.24, 28.78], [5.55, 2.37, 28.05], [7.92, 3.18, 27.28], [5.56, 10.44, 45.22], [3.18, 9.62, 44.42], [5.56, 10.45, 43.71], [3.17, 9.63, 41.91], [0.79, 8.81, 41.16], [3.18, 9.63, 40.42], [0.81, 8.81, 38.62], [3.19, 9.63, 37.87], [0.8, 8.81, 37.12], [3.19, 9.63, 35.33], [0.81, 8.81, 34.58], [3.18, 9.63, 33.83], [0.81, 8.81, 32.03], [3.15, 9.73, 31.3], [0.71, 9.05, 30.58], [3.16, 9.73, 28.8], [0.78, 8.89, 28.15], [3.12, 9.7, 27.31], [0.8, 8.8, 45.22], [6.35, 7.99, 44.42], [0.8, 8.81, 43.71], [6.35, 8.0, 41.91], [3.97, 7.18, 41.16], [6.36, 7.99, 40.42], [3.98, 7.17, 38.62], [6.36, 7.99, 37.87], [3.98, 7.17, 37.12], [6.36, 7.99, 35.33], [3.98, 7.17, 34.58], [6.36, 7.99, 33.83], [3.98, 7.17, 32.03], [6.32, 8.1, 31.3], [3.89, 7.39, 30.57], [6.32, 8.09, 28.79], [3.95, 7.27, 28.07], [6.33, 8.15, 27.29], [3.97, 7.17, 45.22], [1.59, 6.35, 44.42], [3.97, 7.17, 43.71], [1.59, 6.36, 41.91], [7.14, 5.54, 41.16], [1.6, 6.35, 40.42], [7.15, 5.54, 38.62], [1.6, 6.35, 37.87], [7.15, 5.54, 37.12], [1.6, 6.35, 35.33], [7.15, 5.54, 34.58], [1.6, 6.35, 33.83], [7.15, 5.54, 32.03], [1.57, 6.44, 31.3], [7.08, 5.77, 30.57], [1.6, 6.47, 28.78], [7.12, 5.64, 28.04], [1.55, 6.46, 27.29], [7.15, 13.71, 45.22], [4.76, 12.9, 44.42], [7.15, 13.72, 43.71], [4.76, 12.91, 41.91], [2.38, 12.08, 41.16], [4.77, 12.9, 40.42], [2.39, 12.08, 38.62], [4.77, 12.9, 37.87], [2.39, 12.08, 37.12], [4.77, 12.9, 35.33], [2.39, 12.08, 34.58], [4.77, 12.9, 33.83], [2.39, 12.08, 32.03], [4.72, 13.0, 31.29], [2.3, 12.31, 30.57], [4.73, 13.0, 28.75], [2.34, 12.15, 28.05], [4.73, 12.96, 27.25], [2.38, 12.07, 45.22], [0.0, 11.26, 44.42], [2.39, 12.08, 43.71], [7.93, 11.27, 41.91], [5.56, 10.45, 41.16], [0.01, 11.26, 40.42], [5.57, 10.44, 38.62], [0.01, 11.26, 37.87], [5.57, 10.44, 37.12], [0.01, 11.26, 35.33], [5.57, 10.45, 34.58], [0.01, 11.26, 33.83], [5.57, 10.44, 32.03], [7.9, 11.38, 31.3], [5.48, 10.67, 30.57], [7.86, 11.34, 28.77], [5.52, 10.53, 28.04], [7.91, 11.37, 27.27], [0.8, 0.62, 45.22], [6.35, 16.17, 44.42], [0.8, 0.63, 43.71], [6.35, 16.18, 41.91], [3.97, 15.36, 41.16], [6.36, 16.17, 40.42], [3.98, 15.35, 38.62], [6.36, 16.17, 37.87], [3.98, 15.35, 37.12], [6.36, 16.17, 35.33], [3.98, 15.35, 34.58], [6.36, 16.17, 33.83], [3.98, 15.35, 32.03], [6.32, 16.28, 31.28], [3.9, 15.57, 30.56], [6.35, 16.28, 28.74], [3.94, 15.4, 28.04], [6.29, 16.26, 27.24], [3.97, 15.35, 45.22], [1.59, 14.53, 44.42], [3.97, 15.36, 43.71], [1.59, 14.54, 41.91], [7.14, 13.72, 41.16], [1.6, 14.54, 40.42], [7.15, 13.72, 38.62], [1.6, 14.54, 37.87], [7.15, 13.72, 37.12], [1.6, 14.54, 35.33], [7.15, 13.72, 34.58], [1.6, 14.54, 33.83], [7.15, 13.72, 32.03], [1.56, 14.64, 31.29], [7.05, 13.93, 30.57], [1.53, 14.59, 28.79], [7.12, 13.81, 28.07], [1.55, 14.67, 27.3]], "largest_force_eV_per_A": 0.056}, "run_times": ["structure search with the learned potential PET-MAD and D3 (260 atoms): 464 s on 16 vCPUs (AMD EPYC).", "r²SCAN+rVV10 potentials and edges of a bulk crystal in our DFT code, 2 runs (3 to 8 atoms): 7 to 11 s each on 16 vCPUs (Intel Xeon).", "HSE06 band edges of a bulk crystal in our DFT code (8 atoms): 16 s on 16 vCPUs (AMD EPYC).", "HSE06 band edges of a bulk crystal in our DFT code (3 atoms): 8 s on 16 vCPUs (Intel Xeon).", "r²SCAN+rVV10 relaxation of a slab in our DFT code, 3 runs (80 to 260 atoms): 125 to 1,742 s each on 16 vCPUs (Intel Xeon).", "r²SCAN+rVV10 single point of a slab in our DFT code (260 atoms): 331 s on 60 vCPUs (Intel Xeon).", "r²SCAN+rVV10 single point of a slab in our DFT code, 2 runs (80 to 180 atoms): 68 to 213 s each on 16 vCPUs (Intel Xeon)."]}